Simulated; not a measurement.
{"series": "The 180° wall on (21-30), an IDB* with a kink every 2½ cells, whose step moves those kinks, in bulk BN that is strained across its polar axis", "what_changes": "the biaxial strain", "about": "These values are gathered from the members' own records, and the series may have further members that aren't given here. A pair of members is compared in the methods that have both. The methods disagree on it if two put it in opposite orders, each by more than any stated margin, and it's otherwise too close to tell if one is within that margin. Signs are counted likewise. A percentage is null where the mean size is within the margin. Agreement between methods doesn't show that they're right.", "quantities": [{"quantity": "the wall's energy, in mJ/m²", "methods_and_checks": ["Plane-wave PAW DFT at 0 K in the DFT code. r²SCAN+rVV10, r²SCAN and PBEsol each have their own structures, and the LDA and HSE06 are single points on the first's, scaled to their own lattices. No directly measured wall energy was found to check these against."], "members": [{"member": "−4%", "r²SCAN+rVV10": 1108.7, "r²SCAN": 1077.6, "PBEsol": 1107.8, "LDA": 1172.4, "HSE06": 1110.7}, {"member": "−2%", "r²SCAN+rVV10": 1023.2, "r²SCAN": 994.3, "PBEsol": 1016.9, "LDA": 1075.8, "HSE06": 1020.4}, {"member": "0%", "r²SCAN+rVV10": 939.4, "r²SCAN": 912.8, "PBEsol": 928.2, "LDA": 983.3, "HSE06": 930.6}, {"member": "+2%", "r²SCAN+rVV10": 858.5, "r²SCAN": 833.8, "PBEsol": 843.3, "LDA": 894.4, "HSE06": 845.5}, {"member": "+4%", "r²SCAN+rVV10": 780.4, "r²SCAN": 757.4, "PBEsol": 762.6, "LDA": 809.9, "HSE06": 764.9}], "agreement": {"margin": 2.0, "all methods": {"on_each_member's_sign": {"agree": 5, "disagree": 0}, "on_each_pair's_order": {"agree": 10, "disagree": 0}}, "r²SCAN against r²SCAN+rVV10": {"on_each_member's_sign": {"agree": 5, "disagree": 0}, "on_each_pair's_order": {"agree": 10, "disagree": 0}, "mean_difference": -26.9, "mean_absolute_difference_as_percent_of_the_mean_size": 2.9, "mean_absolute_difference_in_changes_between_members_as_percent_of_their_mean_size": 2.5}, "PBEsol against r²SCAN+rVV10": {"on_each_member's_sign": {"agree": 5, "disagree": 0}, "on_each_pair's_order": {"agree": 10, "disagree": 0}, "mean_difference": -10.3, "mean_absolute_difference_as_percent_of_the_mean_size": 1.1, "mean_absolute_difference_in_changes_between_members_as_percent_of_their_mean_size": 5.2}, "LDA against r²SCAN+rVV10": {"on_each_member's_sign": {"agree": 5, "disagree": 0}, "on_each_pair's_order": {"agree": 10, "disagree": 0}, "mean_difference": 45.1, "mean_absolute_difference_as_percent_of_the_mean_size": 4.8, "mean_absolute_difference_in_changes_between_members_as_percent_of_their_mean_size": 10.4}, "HSE06 against r²SCAN+rVV10": {"on_each_member's_sign": {"agree": 5, "disagree": 0}, "on_each_pair's_order": {"agree": 10, "disagree": 0}, "mean_difference": -7.62, "mean_absolute_difference_as_percent_of_the_mean_size": 0.9, "mean_absolute_difference_in_changes_between_members_as_percent_of_their_mean_size": 5.5}}}, {"quantity": "the barrier to one step of the whole wall, in mJ/m²", "methods_and_checks": ["Plane-wave PAW DFT at 0 K in the DFT code. r²SCAN+rVV10, r²SCAN and PBEsol each have their own structures, and the LDA and HSE06 are single points on the first's, scaled to their own lattices. These barriers are for a periodic cell, and none has been checked against a measurement. In AlN eight defects' effects on one changed by 100% of their mean size, on average, in a cell of twice the area."], "members": [{"member": "−4%", "r²SCAN+rVV10": 692.7, "r²SCAN": 689.4, "PBEsol": 696.5, "LDA": 731.9, "HSE06": 734.1}, {"member": "−2%", "r²SCAN+rVV10": 655.5, "r²SCAN": 653.3, "PBEsol": 650.9, "LDA": 682.5, "HSE06": 691.3}, {"member": "0%", "r²SCAN+rVV10": 630.5, "r²SCAN": 629.6, "PBEsol": 618.1, "LDA": 646.8, "HSE06": 660.9}, {"member": "+2%", "r²SCAN+rVV10": 614.4, "r²SCAN": 614.4, "PBEsol": 594.7, "LDA": 620.5, "HSE06": 640.3}, {"member": "+4%", "note": "In PBEsol: The band didn't fully converge, and the largest force at its top is 0.03 eV/Å.", "r²SCAN+rVV10": 609.6, "r²SCAN": 610.4, "PBEsol": 578.1, "LDA": 606.9, "HSE06": 631.4}], "agreement": {"margin": 2.0, "all methods": {"on_each_member's_sign": {"agree": 5, "disagree": 0}, "on_each_pair's_order": {"agree": 10, "disagree": 0}}, "r²SCAN against r²SCAN+rVV10": {"on_each_member's_sign": {"agree": 5, "disagree": 0}, "on_each_pair's_order": {"agree": 10, "disagree": 0}, "mean_difference": -1.12, "mean_absolute_difference_as_percent_of_the_mean_size": 0.2, "mean_absolute_difference_in_changes_between_members_as_percent_of_their_mean_size": 5.0}, "PBEsol against r²SCAN+rVV10": {"on_each_member's_sign": {"agree": 5, "disagree": 0}, "on_each_pair's_order": {"agree": 10, "disagree": 0}, "mean_difference": -12.9, "mean_absolute_difference_as_percent_of_the_mean_size": 2.2, "mean_absolute_difference_in_changes_between_members_as_percent_of_their_mean_size": 41.3}, "LDA against r²SCAN+rVV10": {"on_each_member's_sign": {"agree": 5, "disagree": 0}, "on_each_pair's_order": {"agree": 10, "disagree": 0}, "mean_difference": 17.2, "mean_absolute_difference_as_percent_of_the_mean_size": 2.9, "mean_absolute_difference_in_changes_between_members_as_percent_of_their_mean_size": 50.5}, "HSE06 against r²SCAN+rVV10": {"on_each_member's_sign": {"agree": 5, "disagree": 0}, "on_each_pair's_order": {"agree": 10, "disagree": 0}, "mean_difference": 31.1, "mean_absolute_difference_as_percent_of_the_mean_size": 4.8, "mean_absolute_difference_in_changes_between_members_as_percent_of_their_mean_size": 23.7}}}]}